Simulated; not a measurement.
{"formula": "Ra2P2S6", "space_group": "P2_1/c", "property": "Bader charges", "method": {"name": "r²SCAN+rVV10, with Bader's analysis of the density", "program": "our DFT code", "known_error": "In our tests on over 100 crystals, our DFT code's and VASP's mean charges of an element differed by 0.01 e in the median, and by about 0.3 e at most, in perchlorates, where our DFT code's match a calculation with all the electrons."}, "notes": ["A Bader charge is not an oxidation state: in a salt it's usually smaller, and in an alloy it also counts how the atoms share the space.", "Our own script averages the atoms' charges, and gives any maximum of the density on a bond between two like atoms of a non-metal or metalloid to those atoms.", "The values leave out spin–orbit coupling.", "The remaining notes are on the crystal's structure and ground state.", "Nearly all the compounds of Ra from which the hull is built are copies of like elements' compounds, so a missing competing phase is likelier than usual.", "The gap in r²SCAN+rVV10 is typically 20 to 30% too narrow, by our tests."], "caution": "The crystal's structure or ground state is in some doubt; see the notes after the results.", "structure": {"cell": {"a": 6.87, "b": 7.435, "c": 12.483, "beta": 124.52}, "sites": [["Ra", "4e", 0.2201, 0.0711, 0.2471], ["P", "4e", 0.4739, 0.6218, 0.442], ["S", "4e", 0.2792, 0.7098, 0.973], ["S", "4e", 0.2963, 0.541, 0.2543], ["S", "4e", 0.1992, 0.2804, 0.4858]], "relaxed_in": "r²SCAN+rVV10", "starting_structure": "a guess, made by putting other elements into another crystal's structure, with its cell estimated from like compounds, by learned potentials and a fit to DFT's volumes"}, "values": {"mean_charges_e": {"Ra": 1.58, "P": 1.36, "S": -0.98}, "mean_basin_volumes_Å3": {"Ra": 30.5, "P": 10.6, "S": 30.1}}, "ground_state": {"method": "r²SCAN+rVV10", "program": "our DFT code", "energy_above_hull_meV_per_atom": 0, "magnetic_order": "none"}, "notes_on_the_results": {"notes": ["The remaining notes are on the crystal's structure and ground state.", "The crystal's relaxation moved far from the starting structure."]}, "run_times": {"this_property": ["Our DFT code, r²SCAN+rVV10 single point with Bader charges (20 atoms, 72 k-points): 28 s on 16 vCPUs (Intel Xeon)."]}}